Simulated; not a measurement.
{"series": "Adsorption of the fluorocarbons on fluorinated monoclinic HfO₂(001), with 7.6 bridging F per nm²", "what_changes": "the carbon frame", "about": "These values are gathered from the members' own records, and the series may have further members that aren't given here. A pair of members is compared in the methods that have both. The methods disagree on it if two put it in opposite orders, each by more than any stated margin, and it's otherwise too close to tell if one is within that margin. Signs are counted likewise. A percentage is null where the mean size is within the margin. Agreement between methods doesn't show that they're right.", "quantities": [{"quantity": "adsorption energy, in eV", "methods_and_checks": ["Plane-wave PAW DFT, with one adsorbate in a periodic slab's cell. A learned potential proposed the poses, r²SCAN+rVV10 relaxed the best, and the other functionals took its lowest structure, which they relaxed again on metals and left as it was elsewhere, so another form may be lower in them. Each value is for the lowest structure found in which the adsorbate stays whole, counted from the clean slab and the free adsorbate, and is negative for binding. A member that reacted in every start, or in effect in its lowest structure, is missing. Reactions weren't searched for and no barrier was calculated, so a member with no remark on a lower product may be only metastable too. Members can also differ in their cell, as each one's coverage shows, and unlike surfaces in their slab's thickness and in how fully they're ended."], "members": [{"member": "CF4", "note": "0.9 per nm²; F bonded to the surface's Hf at 2.55 Å; counted from a metastable form of the clean slab; its class is unchecked against measurements", "r²SCAN+rVV10": -0.42, "rev-vdW-DF2": -0.24, "RPBE-D3": -0.09, "HSE06-D3": -0.26, "ωB97M-V": -0.39}, {"member": "C4F6", "note": "0.9 per nm²; C bonded to the surface's Hf at 2.42 Å; counted from a metastable form of the clean slab; the search also met a lower product of a reaction, at -2.27 eV in r²SCAN+rVV10; its class is unchecked against measurements", "r²SCAN+rVV10": -0.89, "rev-vdW-DF2": -0.34, "RPBE-D3": 0.3, "HSE06-D3": -0.53, "ωB97M-V": -0.98}, {"member": "C4F8", "note": "0.9 per nm²; F bonded to the surface's Hf at 2.47 Å; counted from a metastable form of the clean slab; its class is unchecked against measurements", "r²SCAN+rVV10": -0.64, "rev-vdW-DF2": -0.4, "RPBE-D3": -0.23, "HSE06-D3": -0.47, "ωB97M-V": -0.62}], "agreement": {"margin": 0.05, "all methods": {"on_each_member's_sign": {"agree": 2, "disagree": 1}, "on_each_pair's_order": {"agree": 1, "disagree": 2}}, "rev-vdW-DF2 against r²SCAN+rVV10": {"on_each_member's_sign": {"agree": 3, "disagree": 0}, "on_each_pair's_order": {"agree": 2, "disagree": 1}, "mean_difference": 0.323, "mean_absolute_difference_as_percent_of_the_mean_size": 49.7, "mean_absolute_difference_in_changes_between_members_as_percent_of_their_mean_size": 78.7}, "RPBE-D3 against r²SCAN+rVV10": {"on_each_member's_sign": {"agree": 2, "disagree": 1}, "on_each_pair's_order": {"agree": 1, "disagree": 2}, "mean_difference": 0.643, "mean_absolute_difference_as_percent_of_the_mean_size": 99.0, "mean_absolute_difference_in_changes_between_members_as_percent_of_their_mean_size": 183.0}, "HSE06-D3 against r²SCAN+rVV10": {"on_each_member's_sign": {"agree": 3, "disagree": 0}, "on_each_pair's_order": {"agree": 3, "disagree": 0}, "mean_difference": 0.23, "mean_absolute_difference_as_percent_of_the_mean_size": 35.4, "mean_absolute_difference_in_changes_between_members_as_percent_of_their_mean_size": 42.6}, "ωB97M-V against r²SCAN+rVV10": {"on_each_member's_sign": {"agree": 3, "disagree": 0}, "on_each_pair's_order": {"agree": 3, "disagree": 0}, "mean_difference": -0.0133, "mean_absolute_difference_as_percent_of_the_mean_size": 7.2, "mean_absolute_difference_in_changes_between_members_as_percent_of_their_mean_size": 25.5}}}]}